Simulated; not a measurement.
{"series": "Slip in bcc V", "what_changes": "the fault or slip", "about": "These values are gathered from the members' own records, and the series may have further members that aren't given here. A pair of members is compared in the methods that have both. The methods disagree on it if two put it in opposite orders, each by more than any stated margin, and it's otherwise too close to tell if one is within that margin. Signs are counted likewise. A percentage is null where the mean size is within the margin. Agreement between methods doesn't show that they're right.", "quantities": [{"quantity": "the highest energy on the straight path, in mJ/m²", "methods_and_checks": ["r²SCAN relaxed a member in the DFT code, with plane waves and PAW, and any other functional is a single point on that structure, scaled to its own volume but for HSE06 and TASK. The energy of slip hasn't been checked against measurements."], "members": [{"member": "slip by 1/2[1 -1 1] on (1 1 0)", "r2SCAN": 714.0, "PBEsol": 746.0, "RPBE": 669.0, "LDA": 757.0}, {"member": "slip by 1/2[1 1 -1] on (1 1 2)", "note": "For 10 of the structures r²SCAN's search found a state with moments on most atoms of an element, of up to 1.1 μB, and up to 10.7 meV an atom lower. The host isn't a magnet, so that was taken as the functional's error, and the state without spin is given.", "r2SCAN": 827.0, "PBEsol": 856.0, "RPBE": 770.0, "LDA": 868.0}, {"member": "slip by [0 0 1] on (1 0 0)", "r2SCAN": 2177.0, "PBEsol": 2182.0, "RPBE": 2018.0, "LDA": 2166.0}, {"member": "slip by [0 0 1] on (1 1 0)", "r2SCAN": 1335.0, "PBEsol": 1397.0, "RPBE": 1275.0, "LDA": 1401.0}], "agreement": {"margin": 5.0, "all methods": {"on_each_member's_sign": {"agree": 4, "disagree": 0}, "on_each_pair's_order": {"agree": 6, "disagree": 0}}, "PBEsol against r2SCAN": {"on_each_member's_sign": {"agree": 4, "disagree": 0}, "on_each_pair's_order": {"agree": 6, "disagree": 0}, "mean_difference": 32.0, "mean_absolute_difference_as_percent_of_the_mean_size": 2.5, "mean_absolute_difference_in_changes_between_members_as_percent_of_their_mean_size": 3.6}, "RPBE against r2SCAN": {"on_each_member's_sign": {"agree": 4, "disagree": 0}, "on_each_pair's_order": {"agree": 6, "disagree": 0}, "mean_difference": -80.2, "mean_absolute_difference_as_percent_of_the_mean_size": 6.4, "mean_absolute_difference_in_changes_between_members_as_percent_of_their_mean_size": 7.0}, "LDA against r2SCAN": {"on_each_member's_sign": {"agree": 4, "disagree": 0}, "on_each_pair's_order": {"agree": 6, "disagree": 0}, "mean_difference": 34.8, "mean_absolute_difference_as_percent_of_the_mean_size": 3.2, "mean_absolute_difference_in_changes_between_members_as_percent_of_their_mean_size": 4.8}}}]}